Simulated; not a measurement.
{"property": "nucleation of a metal on a surface: a small cluster, flat against heaped", "metal": "W", "atoms": 6, "substrate": "monolayer WS₂", "series": ["W clusters on monolayer WS₂, by the number of atoms", "Clusters of 6 atoms on monolayer WS₂, by the metal", "Clusters of 6 W atoms, by the substrate"], "slab": "It's one free-standing layer. Its cell has 48 atoms.", "method": "Plane-wave PAW DFT, with a dipole correction, a 2×2 k-mesh and 0.03 eV of Gaussian smearing, from which the energies are extrapolated to none. r²SCAN+rVV10 (cutoff 450 eV) chose the structures. PBEsol (420 eV) and rev-vdW-DF2 (420 eV) relaxed those again wherever they give a value, with no wider search. Each of these has its own lattice constant. HSE06+D3(BJ) (420 eV) gives single points on r²SCAN+rVV10's structures. In the DFT code each final energy had a search for lower electronic states with collinear spins, which doesn't try every magnetic order. There is no spin–orbit, zero-point or thermal term, and no vibrations were calculated. The free atom is in each method's lowest state, which needn't be the real atom's.", "search": "The learned potentials PET-MAD-S v1.6.0 and PET-OMat-S v1.0.0 (with D3) and a third one relaxed 490 random, grown and altered starts, and any that split or came within 4.3 Å of its periodic image was dropped. r²SCAN+rVV10 at 450 eV on a 1×1 k-mesh shifted off Γ began to relax 21 of their low structures, and went on with 2, of which 2 had the full settings. A potential also chose some of the relaxations' steps, but every structure here ends on DFT's own forces (at most 0.06 eV/Å, or 0.08 in the other relaxed methods).", "definitions": "A cluster is heaped if an atom sits on top of others, or stands over 1.2 Å above one and clearly further from the slab, so an upright one counts. Any other is called flat, and can be tilted, puckered or even three-dimensional. Either may be a saddle. One under which a bond of the slab has parted counts apart, as reacted. Reactions, alloying and defects weren't searched for. But for their difference, the energies are of the lower of flat and heaped, and a positive binding is a gain.", "known_errors": "This method missed our own marks against measurements. In r²SCAN+rVV10, dimers' binding on metals had a median error of 47% (0.09 eV; always guessing the measured median gives 34%), too strong in 6 of 14, with the right sign in 10 of 11 changes over 0.1 eV. Lone atoms' binding, nearly all on metals, had a median error of 26% (0.53 eV; always guessing the measured median gives 15%), too strong in 21 of 26, with the right sign in 48 of 62 changes over 0.1 eV. Whether the flat cluster of six is the lower gave the observed wetting in 50 of 59 pairs, and wrongly said 'wets' in 9 and 'does not wet' in 0, while guessing that metals alone are wetted gets 50. No nitride, silica or passivated face was among these. A search of twice the effort from another seed, on 25 random pairs of this sort, ended over 0.1 eV lower for 8 of 129 structures and as much higher for 1 (by at most 1.2 eV, or 11% of that one's binding against free atoms). It found 6 forms that the first hadn't, and missed 3. With a denser mesh (and a metal one layer thicker) or a wider sheet, the binding per atom of 12 clusters of four against free atoms moved by at most 0.09 eV (2%). Heaped less flat moved by at most 0.11 eV (10% of its mean size), but for one case whose new search missed the lowest heap, by 2.0 eV.", "doubts": ["Some of these results are doubtful; see the notes after them."], "energies_eV": {"heaped less flat, for the whole cluster (positive if flat is lower)": {"r²SCAN+rVV10": -3.28, "PBEsol": -3.57, "rev-vdW-DF2": -2.98, "HSE06+D3(BJ)": -2.88}, "binding per atom, against lone adatoms": {"r²SCAN+rVV10": 3.56, "HSE06+D3(BJ)": 3.37}, "binding of the last atom, against a lone adatom": {"r²SCAN+rVV10": 5.48}, "energy per atom over the bulk metal": {"r²SCAN+rVV10": 3.37, "PBEsol": 3.18, "rev-vdW-DF2": 3.1}, "binding per atom, against free atoms": {"r²SCAN+rVV10": 4.98, "PBEsol": 5.96, "rev-vdW-DF2": 5.63, "HSE06+D3(BJ)": 4.94}, "binding against two clusters, of 4 and 2 atoms": {"r²SCAN+rVV10": 6.65, "HSE06+D3(BJ)": 6.34}, "binding against two clusters, of 3 and 3 atoms": {"r²SCAN+rVV10": 7.88, "PBEsol": 7.84, "rev-vdW-DF2": 7.27}}, "agreement_on_the_sign": {"heaped less flat, for the whole cluster (positive if flat is lower)": "all 4 methods agree", "binding per atom, against lone adatoms": "all 4 methods agree"}, "structures_in_r²SCAN+rVV10": {"surface_cell_ang": [[12.68, 0.0], [6.34, 10.98]], "flat": {"shape": "planar", "raised_atoms": 0, "distances_between_neighbours_ang": [2.25, 2.25, 2.44, 2.44, 2.46, 2.47, 2.5, 2.74, 2.75], "each_atom's_nearest_in_the_slab_ang": ["S 2.43", "S 2.41", "S 2.45", "S 2.38", "S 2.43", "S 2.47"], "heights_over_the_clean_slab's_highest_atom_but_H_ang": [2.33, 2.38, 2.36, 2.3, 2.38, 2.37], "largest_move_of_a_slab_atom_but_H_ang": 0.1, "bader_charge_e": 1.49, "atoms'_Hirshfeld_moments_muB": [0.6, -0.7, 0.7, -0.1, -0.7, 0.6], "moment_of_the_cell_muB": 0.0, "highest_filled_and_lowest_empty_level_on_the_mesh_from_the_vacuum_eV": [-4.31, -4.11], "binding_within_the_cluster_lifted_off_and_frozen_eV": 21.19, "binding_of_that_frozen_cluster_to_the_slab_eV": 5.43, "distance_to_its_periodic_image_ang": 7.5, "atoms_from_its_middle_ang": ["W -0.90 -1.54 -0.02", "W 1.57 -1.88 0.03", "W 2.73 0.06 0.01", "W 0.33 0.57 -0.05", "W -2.42 0.41 0.03", "W -1.31 2.38 0.01"], "nearest_slab_atoms_ang": ["S 0.29 0.53 -2.43", "S 1.86 -2.27 -2.34", "S -1.31 -2.23 -2.31", "S -2.92 0.49 -2.35", "S 3.39 0.46 -2.32", "S -1.31 3.19 -2.32"]}, "heaped": {"shape": "three-dimensional", "raised_atoms": 3, "distances_between_neighbours_ang": [2.42, 2.42, 2.42, 2.55, 2.55, 2.55, 2.55, 2.55, 2.55, 2.68, 2.68, 2.68], "each_atom's_nearest_in_the_slab_ang": ["S 2.32, S 2.54, S 2.54", "S 2.32, S 2.54, S 2.54", "S 4.06", "S 4.06", "S 4.06", "S 2.32, S 2.54, S 2.54"], "heights_over_the_clean_slab's_highest_atom_but_H_ang": [1.61, 1.61, 3.69, 3.69, 3.69, 1.61], "largest_move_of_a_slab_atom_but_H_ang": 0.13, "bader_charge_e": 1.71, "atoms'_Hirshfeld_moments_muB": [0.3, 0.3, 0.1, 0.1, 0.1, 0.3], "moment_of_the_cell_muB": 2.0, "highest_filled_and_lowest_empty_level_on_the_mesh_from_the_vacuum_eV": [-3.72, -3.4], "binding_within_the_cluster_lifted_off_and_frozen_eV": 24.01, "binding_of_that_frozen_cluster_to_the_slab_eV": 5.9, "distance_to_its_periodic_image_ang": 10.0, "atoms_from_its_middle_ang": ["W -1.34 -0.77 -1.04", "W 0.00 1.55 -1.04", "W 1.21 0.70 1.04", "W 0.00 -1.40 1.04", "W -1.21 0.70 1.04", "W 1.34 -0.77 -1.04"], "nearest_slab_atoms_ang": ["S 0.00 0.00 -2.77", "S -1.59 -2.75 -2.61", "S -3.18 0.00 -2.61", "S 1.59 2.76 -2.61", "S -1.59 2.76 -2.61", "S 1.60 -2.75 -2.61", "S 3.18 0.00 -2.61", "W -1.61 -0.93 -4.26", "W 0.00 1.86 -4.26", "W 1.61 -0.93 -4.26"]}}, "states_in_HSE06+D3(BJ)": {"flat": {"moment_of_the_cell_muB": 0.0, "highest_filled_and_lowest_empty_level_on_the_mesh_from_the_vacuum_eV": [-4.29, -3.88]}, "heaped": {"moment_of_the_cell_muB": 2.0, "highest_filled_and_lowest_empty_level_on_the_mesh_from_the_vacuum_eV": [-3.77, -3.16]}, "clean slab": {"band_edges_from_the_vacuum_on_a_3x3_mesh_through_Gamma_eV": [-6.12, -3.79]}, "D3's_part_of_heaped_less_flat_which_can_jump_with_coordination_eV": 0.78}, "lone_adatom": {"binding_against_the_free_atom_eV": {"r²SCAN+rVV10": 1.42, "HSE06+D3(BJ)": 1.57}, "in_r²SCAN+rVV10": {"each_atom's_nearest_in_the_slab_ang": ["S 2.42, S 2.42, S 2.42"], "heights_over_the_clean_slab's_highest_atom_but_H_ang": [1.55], "largest_move_of_a_slab_atom_but_H_ang": 0.1, "bader_charge_e": 0.62, "atoms'_Hirshfeld_moments_muB": [4.0], "moment_of_the_cell_muB": 6.0, "highest_filled_and_lowest_empty_level_on_the_mesh_from_the_vacuum_eV": [-4.81, -4.06]}}, "free_atom's_unpaired_electrons": {"r²SCAN+rVV10": 6.0, "PBEsol": 6.0, "rev-vdW-DF2": 6.0, "HSE06+D3(BJ)": 6.0}, "bulk_metal_cohesive_energy_eV": {"r²SCAN+rVV10": 8.35, "PBEsol": 9.14, "rev-vdW-DF2": 8.73}, "clean_slab_in_r²SCAN+rVV10": {"band_edges_from_the_vacuum_on_a_3x3_mesh_through_Gamma_eV": [-5.95, -3.98]}, "other_runs": "Those of the lone adatom, the clean slab and the other references are in this pair's record of two atoms, and each smaller cluster's in its own.", "notes_on_the_results": {"doubts": ["The lone adatom is only metastable. A separate search found one that stretches or opens a bond of the surface, and is more strongly bound by 2.62 eV in r²SCAN+rVV10 (65% of its binding).", "With 2, 3, 4 and 5 W a reacted structure lies lower in r²SCAN+rVV10, so the intact ones that the energies use are only metastable."]}, "run_times": ["relaxations with a learned potential, and not DFT, 5 runs (54 atoms): 2 to 28 s each on one shared H100.", "search for a cluster's structures on the learned potential PET-MAD-S v1.6.0 (54 atoms): 279 s on 8 vCPUs (AMD EPYC).", "search for a cluster's structures on the learned potential PET-OMat-S v1.0.0 (54 atoms): 225 s on 8 vCPUs (Intel Xeon).", "r²SCAN+rVV10 points of a first look at a cluster, in the DFT code, 15 runs (54 atoms): 161 to 1,159 s each on 8 vCPUs (AMD EPYC, Intel Xeon).", "r²SCAN+rVV10 points of a first look at a cluster (first steps chosen on PET-MAD-S v1.6.0, corrected to them), in the DFT code, 3 runs (54 atoms): 259 to 2,279 s each on 8 vCPUs (AMD EPYC, Intel Xeon).", "r²SCAN+rVV10 points of a first look at a cluster (first steps chosen on PET-OMat-S v1.0.0, corrected to them), in the DFT code, 3 runs (54 atoms): 171 to 510 s each on 8 vCPUs (AMD EPYC, Intel Xeon).", "r²SCAN+rVV10 points that relax a cluster, in the DFT code, 2 runs (54 atoms): 83 to 84 s each on 8 vCPUs (AMD EPYC).", "r²SCAN+rVV10 points that relax a cluster, with the search for lower states, in the DFT code, 2 runs (54 atoms): 299 to 706 s each on 16 vCPUs (AMD EPYC, Intel Xeon).", "PBEsol points that relax a cluster, with the search for lower states, in the DFT code, 2 runs (54 atoms): 219 to 326 s each on 16 vCPUs (Intel Xeon).", "rev-vdW-DF2 points that relax a cluster, with the search for lower states, in the DFT code, 2 runs (54 atoms): 275 to 415 s each on 16 vCPUs (AMD EPYC, Intel Xeon).", "HSE06+D3(BJ) single point of a cluster on its slab, with the search for lower states, in the DFT code, 2 runs (54 atoms): 1,282 to 1,396 s each on 32 vCPUs (Intel Xeon).", "r²SCAN+rVV10 single points of a cluster lifted off its slab, with the search for lower states, in the DFT code, 2 runs (6 atoms): 199 to 708 s each on 8 vCPUs (AMD EPYC 9755)."]}